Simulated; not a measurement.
{"material": "R-3m Bi(01-12) on P4/nmm BaZrN₂(001)", "family": "metals on semiconductors and insulators", "design": {"substrate": "BaZrN2", "film": "Bi", "fit": 1}, "method": "One abrupt interface between two stoichiometric slabs in vacuum, at 0 K, with the film strained to the substrate. Indices are on the axes of each space group's standard setting. Each crystal was relaxed beforehand in r²SCAN+rVV10 in VASP. The learned potential PET-MAD ranked its faces and endings, and with D3 chose the arrangement, and but for magnetic metals and some other magnets set the film's thinning and inner displacements and each slab's far face, which DFT holds as they are. r²SCAN+rVV10 in our DFT code (PAW, 480 eV, dipole correction) relaxed up to 6 Å on each side of the interface, and the same atoms of each slab alone, for up to three pairs of endings. The values are those of the pair with the highest work of separation less the cost of its two cuts, which is the potential's less what the bare slabs gain in DFT. Band edges are those of the unstrained bulk crystals in HSE06, plus any spin–orbit shift from r²SCAN in VASP, lined up by the atoms' potentials in each slab's middle, and followed to the interface along any field there.", "check_against_measurements": {"summary": "The barriers were compared with published measurements on 249 pairs, whatever face was measured and with a pair's two barriers related by its measured gap, and were 0.45 eV off for electrons and 0.53 for holes (root mean square), with the largest misses on wide gaps. Their differences between two substrates under one metal beat predicting none, though for electrons only narrowly without the gaps of over 5 eV, but those between two metals on one substrate didn't: they were 0.44 eV off against 0.38, though 70% of those measured at 0.2 eV or more had the right sign. The works were compared with those of 62 pairs, mostly from liquid drops on ceramics or glass and then raised by 28% (the median by which the solid metals' calculated surface energies exceed their liquids' measured surface tensions), and were 0.76 J/m² too high on average, most of all on nitrides, SiC and diamond, and their differences were worse than predicting none (1.04 against 0.54 J/m²). The dipole is unchecked. Where two metals' barriers were calculated to differ by 0.65 eV or more, the measured difference was typically a third of that, so a ranking of metals is the calculation's, and may not hold in real contacts. The 25 electron barriers that were calculated at 0.6 eV or less, with 1.5 eV or more for holes, were 0.5 eV too low on average. About a fifth of the library was added after this comparison: most of its magnets, ordered alloys and semimetals, every crystal of over 24 atoms, and those with Pr, Nd or a noble gas. Eleven electron barriers with those metals, seven of them Cr's, were then 0.77 eV off, or 0.43 without Cr on BN, which was 2.2 eV too low. Three more were stopped unfinished.", "properties": {"electron barrier": {"bar": "missed, with an error in a change of substrate of 0.63 eV, against a bar of 0.40 and 1.31 for predicting no change", "least_change_taken_as_resolved": "0.65 eV"}, "hole barrier": {"bar": "missed, with an error in a change of substrate of 0.80 eV, against a bar of 0.40 and 1.71 for predicting no change", "least_change_taken_as_resolved": "0.8 eV"}}, "failed": {"a barrier's change between two metals on one substrate": "an error of 0.44 eV, against a bar of 0.40 and 0.38 for predicting no change", "work of separation": "an error in a change of 1.04 J/m², against a bar of 0.45 and 0.54 for predicting no change"}}, "known_limit": "Against measurements of liquid metals on crystals with a gap, this method's works of separation did worse than predicting no change. They are those of ideal, clean faces, and can be many times the measured ones, above all on diamond, SiC and nitrides.", "warnings": ["So thin a slab of Bi(01-12) tends to pair its four planes into two bilayers, and then lacks the bulk's interior.", "Nothing tests how far the two crystals would react in time, or whether this interface could be grown. Other faces, endings or oxygen contents can give very different values."], "caution": "Some of these results are doubtful; see the notes after them.", "substrate": {"formula": "BaZrN2", "space_group": "P4/nmm", "lattice_lengths_A": [4.163, 4.163, 8.362], "face": "(001)", "cells_in_the_ending": 1, "outer_planes_before_relaxing": "BaN, Zr at 2.2 Å, N₂ at 2.9 Å", "on_the_relaxed_bare_face": "each element's outermost atom lies at a depth of 0.0 Å for Ba, 0.3 Å for N and 2.2 Å for Zr", "hse06_gap_eV": 1.98, "r2scan_rvv10_gap_without_spin_orbit_coupling_eV": 1.43, "spin_orbit_coupling_included": true, "bare_ionisation_energy_eV": 2.72, "bare_electron_affinity_eV": 0.74}, "film": {"formula": "Bi", "space_group": "R-3m", "lattice_lengths_A": [4.524, 4.524, 12.052], "face": "(01-12)", "cells_in_the_ending": 1, "outer_planes_before_relaxing": "Bi₂, Bi₂ at 3.4 Å", "note": "The lattice lengths are the unstrained crystal's, and the bare levels the strained film's.", "bare_work_function_eV": 4.09}, "fit": "4 cells of Bi(01-12) on 5 of BaZrN₂(001), with [01-1-1] along [120], in 86.6 Å² and 152 atoms; the film is strained by +2.9% and −2.9% in the plane and +0.4% along its normal", "values": {"electron_barrier_eV": 1.44, "hole_barrier_eV": 0.55, "work_of_separation_J_per_m2": 0.63, "shortest_distance_across_A": 2.21, "interface_dipole_eV": 1.91}, "standard_errors": {"electron_barrier_eV": 0.19, "hole_barrier_eV": 0.19, "interface_dipole_eV": 0.19}, "definitions": {"electron_barrier_eV": "The substrate's conduction edge less the Fermi level.", "hole_barrier_eV": "The Fermi level less the substrate's valence edge.", "work_of_separation_J_per_m2": "The energy to part the interface into two relaxed slabs, with the film still strained.", "shortest_distance_across_A": "The shortest distance between an atom of the substrate and one of the film.", "interface_dipole_eV": "How far joining raises the film's levels against the substrate's, from where a common vacuum level puts them.", "standard_errors": "Rough allowances for tied endings, a field in a slab, charge in r²SCAN's bands or a semimetal's gap on the k-mesh. They aren't statistical, and leave out the method's own error."}, "search": ["the learned potential PET-MAD, with D3's dispersion, relaxed 32 placings, and has a work of separation of 0.70 J/m² for this one", "BaZrN₂ ends, before relaxing and in one cell of its face, in BaN, Zr at 2.2 Å, N₂ at 2.9 Å", "Bi ends, before relaxing and in one cell of its face, in Bi₂, Bi₂ at 3.4 Å"], "other_endings": [], "bonding": "shortest distance across 2.21 Å (Bi–N, the film's atom first); contacts within 1.17 times their covalent radii and 0.7 Å of both atoms' shortest: Bi–N 1.2 per nm² at 2.21 Å, Bi–Ba 11.5 per nm² at 3.48–4.20 Å", "structure": {"cell_A": [[4.163, 8.325, 0.0], [-8.325, 4.163, 0.0], [0.0, 0.0, 50.4]], "symbols": "Ba N Zr N N Zr N Ba Ba N Zr N N Zr N Ba Ba N Zr N N Zr N Ba Ba N Zr N N Zr N Ba Ba N Zr N N Zr N Ba Ba N Zr N N Zr N Ba Ba N Zr N N Zr N Ba Ba N Zr N N Zr N Ba Ba N Zr N N Zr N Ba Ba N Zr N N Zr N Ba Ba N Zr N N Zr N Ba Ba N Zr N N Zr N Ba Ba N Zr N N Zr N Ba Ba N Zr N N Zr N Ba Ba N Zr N N Zr N Ba Bi Bi Bi Bi Bi Bi Bi Bi Bi Bi Bi Bi Bi Bi Bi Bi Bi Bi Bi Bi Bi Bi Bi Bi Bi Bi Bi Bi Bi Bi Bi Bi", "substrate_atoms": 120, "positions_from_the_learned_potential_A": [[-4.16, 6.24, 7.26], [-2.09, 4.16, 7.61], [-2.08, 4.16, 9.59], [-4.16, 4.16, 10.32], [-2.08, 6.24, 10.32], [-4.16, 6.24, 11.05], [-4.16, 6.24, 13.03], [-2.08, 4.16, 13.22], [-4.16, 6.24, 15.76], [-2.08, 4.16, 15.95], [-2.08, 4.16, 17.94], [-4.16, 4.16, 18.67], [-2.08, 6.24, 18.67], [-4.16, 6.24, 19.4], [-4.16, 6.24, 21.4], [-2.08, 4.16, 21.58], [-4.16, 6.24, 24.12], [-2.08, 4.16, 24.31], [-2.08, 4.16, 26.3], [-4.16, 4.16, 26.99], [-2.08, 6.24, 26.99], [-4.16, 6.24, 27.76], [-4.14, 6.25, 29.7], [-2.08, 4.17, 30.25], [-4.16, 10.4, 7.26], [-2.09, 8.32, 7.61], [-2.08, 8.32, 9.59], [-4.16, 8.32, 10.32], [-2.08, 10.4, 10.32], [-4.16, 10.41, 11.05], [-4.16, 10.41, 13.03], [-2.08, 8.33, 13.22], [-4.16, 10.41, 15.76], [-2.08, 8.33, 15.95], [-2.08, 8.33, 17.94], [-4.16, 8.33, 18.67], [-2.08, 10.41, 18.67], [-4.16, 10.41, 19.4], [-4.16, 10.41, 21.4], [-2.08, 8.33, 21.58], [-4.16, 10.41, 24.12], [-2.08, 8.33, 24.31], [-2.08, 8.33, 26.31], [-4.16, 8.33, 27.0], [-2.07, 10.41, 26.99], [-4.15, 10.41, 27.76], [-4.15, 10.45, 29.7], [-2.07, 8.28, 30.21], [0.01, 2.08, 7.26], [-6.25, 4.16, 7.61], [-6.24, 4.16, 9.59], [-4.16, 12.48, 10.32], [-6.24, 6.24, 10.32], [-0.0, 2.08, 11.05], [-0.0, 2.08, 13.03], [-6.24, 4.16, 13.22], [-0.0, 2.08, 15.76], [-6.24, 4.16, 15.95], [-6.24, 4.16, 17.94], [0.0, 0.0, 18.67], [-6.24, 6.24, 18.67], [-0.0, 2.08, 19.4], [-0.0, 2.08, 21.4], [-6.24, 4.16, 21.58], [-0.0, 2.08, 24.12], [-6.24, 4.16, 24.31], [-6.24, 4.17, 26.31], [0.0, 0.0, 26.99], [-6.24, 6.25, 26.99], [0.0, 2.09, 27.75], [-0.01, 2.11, 29.69], [-6.19, 4.1, 30.23], [0.01, 6.24, 7.26], [2.08, 4.16, 7.61], [-6.24, 8.32, 9.59], [0.0, 4.16, 10.32], [2.08, 6.24, 10.32], [-0.0, 6.24, 11.05], [0.0, 6.24, 13.03], [2.08, 4.16, 13.22], [0.0, 6.24, 15.76], [2.08, 4.16, 15.95], [2.08, 4.16, 17.94], [-0.0, 4.16, 18.67], [2.08, 6.24, 18.67], [0.0, 6.24, 19.4], [0.0, 6.24, 21.4], [2.08, 4.16, 21.58], [0.0, 6.24, 24.12], [2.08, 4.16, 24.31], [-6.24, 8.33, 26.31], [0.0, 4.16, 26.98], [2.08, 6.25, 27.01], [-0.0, 6.25, 27.75], [-0.02, 6.24, 29.7], [2.05, 4.14, 30.16], [-4.16, 2.08, 7.26], [2.08, 8.32, 7.61], [2.08, 8.32, 9.59], [0.0, 8.32, 10.32], [-2.08, 2.08, 10.32], [-0.0, 10.41, 11.05], [-4.16, 2.08, 13.03], [2.08, 8.33, 13.22], [-4.16, 2.08, 15.76], [2.08, 8.33, 15.95], [2.08, 8.33, 17.94], [-0.0, 8.33, 18.67], [-2.08, 2.08, 18.67], [-4.16, 2.08, 19.4], [-4.16, 2.08, 21.4], [2.08, 8.33, 21.58], [-4.16, 2.08, 24.12], [2.08, 8.33, 24.31], [2.08, 8.33, 26.31], [-0.0, 8.33, 27.0], [-2.08, 2.08, 26.99], [-4.16, 2.09, 27.76], [-4.18, 2.11, 29.7], [2.14, 8.35, 30.16], [-5.24, 9.12, 43.14], [-4.35, 5.7, 43.07], [-4.23, 5.93, 40.03], [-5.41, 8.77, 40.06], [-1.34, 6.74, 36.58], [-4.55, 5.42, 36.47], [-4.41, 5.72, 33.41], [-5.53, 8.59, 33.65], [-7.32, 4.96, 43.14], [-2.27, 9.86, 43.07], [-2.15, 10.09, 40.03], [-7.49, 4.61, 40.06], [-3.37, 2.58, 36.51], [-2.45, 9.62, 36.59], [-2.38, 9.91, 33.54], [-7.76, 4.43, 33.57], [-1.07, 7.04, 43.14], [-0.19, 3.61, 43.07], [-0.07, 3.84, 40.03], [-1.25, 6.69, 40.06], [-5.44, 8.82, 36.67], [-0.39, 3.37, 36.57], [-0.2, 3.6, 33.53], [-1.4, 6.46, 33.52], [-3.16, 2.88, 43.14], [1.9, 7.78, 43.07], [2.02, 8.01, 40.03], [-3.33, 2.53, 40.06], [-7.55, 4.68, 36.6], [1.66, 7.51, 36.67], [1.77, 7.72, 33.65], [-3.53, 2.28, 33.46]], "relaxed_positions_A": [[-4.16, 6.24, 7.26], [-2.09, 4.16, 7.61], [-2.08, 4.16, 9.59], [-4.16, 4.16, 10.32], [-2.08, 6.24, 10.32], [-4.16, 6.24, 11.05], [-4.16, 6.24, 13.03], [-2.08, 4.16, 13.22], [-4.16, 6.24, 15.76], [-2.08, 4.16, 15.95], [-2.08, 4.16, 17.94], [-4.16, 4.16, 18.67], [-2.08, 6.24, 18.67], [-4.16, 6.24, 19.4], [-4.16, 6.24, 21.4], [-2.08, 4.16, 21.58], [-4.16, 6.24, 24.12], [-2.08, 4.16, 24.31], [-2.09, 4.17, 26.3], [-4.16, 4.2, 27.06], [-2.12, 6.25, 27.04], [-4.16, 6.25, 27.83], [-4.15, 6.3, 29.91], [-1.96, 4.02, 30.08], [-4.16, 10.4, 7.26], [-2.09, 8.32, 7.61], [-2.08, 8.32, 9.59], [-4.16, 8.32, 10.32], [-2.08, 10.4, 10.32], [-4.16, 10.41, 11.05], [-4.16, 10.41, 13.03], [-2.08, 8.33, 13.22], [-4.16, 10.41, 15.76], [-2.08, 8.33, 15.95], [-2.08, 8.33, 17.94], [-4.16, 8.33, 18.67], [-2.08, 10.41, 18.67], [-4.16, 10.41, 19.4], [-4.16, 10.41, 21.4], [-2.08, 8.33, 21.58], [-4.16, 10.41, 24.12], [-2.08, 8.33, 24.31], [-2.09, 8.32, 26.29], [-4.17, 8.29, 27.04], [-2.08, 10.41, 26.99], [-4.16, 10.4, 27.71], [-4.16, 10.44, 29.67], [-1.94, 8.38, 30.09], [0.01, 2.08, 7.26], [-6.25, 4.16, 7.61], [-6.24, 4.16, 9.59], [-4.16, 12.48, 10.32], [-6.24, 6.24, 10.32], [0.0, 2.08, 11.05], [0.0, 2.08, 13.03], [-6.24, 4.16, 13.22], [0.0, 2.08, 15.76], [-6.24, 4.16, 15.95], [-6.24, 4.16, 17.94], [0.0, 0.0, 18.67], [-6.24, 6.24, 18.67], [0.0, 2.08, 19.4], [0.0, 2.08, 21.4], [-6.24, 4.16, 21.58], [0.0, 2.08, 24.12], [-6.24, 4.16, 24.31], [-6.24, 4.17, 26.3], [0.01, 0.0, 26.99], [-6.21, 6.25, 27.06], [0.01, 2.08, 27.73], [-0.05, 2.07, 29.69], [-6.41, 4.01, 30.03], [0.01, 6.24, 7.26], [2.08, 4.16, 7.61], [-6.24, 8.32, 9.59], [0.0, 4.16, 10.32], [2.08, 6.24, 10.32], [0.0, 6.24, 11.05], [0.0, 6.24, 13.03], [2.08, 4.16, 13.22], [0.0, 6.24, 15.76], [2.08, 4.16, 15.95], [2.08, 4.16, 17.94], [0.0, 4.16, 18.67], [2.08, 6.24, 18.67], [0.0, 6.24, 19.4], [0.0, 6.24, 21.4], [2.08, 4.16, 21.58], [0.0, 6.24, 24.12], [2.08, 4.16, 24.31], [-6.24, 8.32, 26.29], [-0.01, 4.16, 26.99], [2.08, 6.24, 27.0], [-0.02, 6.25, 27.72], [-0.01, 6.23, 29.68], [2.0, 4.34, 30.0], [-4.16, 2.08, 7.26], [2.08, 8.32, 7.61], [2.08, 8.32, 9.59], [0.0, 8.32, 10.32], [-2.08, 2.08, 10.32], [0.0, 10.41, 11.05], [-4.16, 2.08, 13.03], [2.08, 8.33, 13.22], [-4.16, 2.08, 15.76], [2.08, 8.33, 15.95], [2.08, 8.33, 17.94], [0.0, 8.33, 18.67], [-2.08, 2.08, 18.67], [-4.16, 2.08, 19.4], [-4.16, 2.08, 21.4], [2.08, 8.33, 21.58], [-4.16, 2.08, 24.12], [2.08, 8.33, 24.31], [2.08, 8.33, 26.29], [-0.01, 8.33, 27.0], [-2.09, 2.09, 27.0], [-4.16, 2.09, 27.74], [-4.16, 2.05, 29.7], [2.1, 8.34, 29.97], [-5.52, 9.16, 42.86], [-4.63, 5.73, 42.79], [-4.51, 5.96, 39.75], [-5.7, 8.81, 39.78], [-1.48, 6.98, 36.41], [-4.66, 5.73, 36.28], [-4.32, 6.06, 32.1], [-5.54, 8.7, 33.45], [-7.6, 5.0, 42.86], [-2.55, 9.89, 42.79], [-2.43, 10.12, 39.75], [-7.78, 4.64, 39.78], [-3.47, 2.92, 36.33], [-2.53, 9.89, 36.4], [-2.46, 10.17, 33.34], [-7.78, 4.68, 33.4], [-1.36, 7.08, 42.86], [-0.47, 3.65, 42.79], [-0.35, 3.88, 39.75], [-1.53, 6.72, 39.78], [-5.53, 9.09, 36.55], [-0.46, 3.65, 36.35], [-0.19, 3.84, 33.31], [-1.4, 6.66, 33.29], [-3.44, 2.92, 42.86], [1.61, 7.81, 42.79], [1.73, 8.04, 39.75], [-3.61, 2.56, 39.78], [-7.6, 4.95, 36.47], [1.54, 7.74, 36.46], [1.76, 7.97, 33.42], [-3.64, 2.5, 33.23]], "largest_force_eV_per_A": 0.046}, "notes_on_the_results": {"warnings": ["Bi has few states at its Fermi level, which its faces, strain or doping can therefore move, and it's calculated without spin–orbit coupling. On this k-mesh its slab shows a gap of 0.38 eV, within which that level is unsure, and the standard errors allow half of it."]}, "run_times": ["structure search with the learned potential PET-MAD and D3 (152 atoms): 214 s on 16 vCPUs (Intel Xeon).", "r²SCAN+rVV10 potentials and edges of a bulk crystal in our DFT code (8 atoms): 4 s on 16 vCPUs (AMD EPYC).", "HSE06 band edges of a bulk crystal in our DFT code (8 atoms): 23 s on 16 vCPUs (AMD EPYC).", "r²SCAN+rVV10 relaxation of a slab in our DFT code, 4 runs (32 to 152 atoms): 38 to 2,662 s each on 16 vCPUs (AMD EPYC, Intel Xeon).", "r²SCAN+rVV10 single point of a slab in our DFT code (152 atoms): 203 s on 60 vCPUs (AMD EPYC).", "r²SCAN+rVV10 single point of a slab in our DFT code, 2 runs (32 to 120 atoms): 35 to 131 s each on 16 vCPUs (AMD EPYC, Intel Xeon)."]}